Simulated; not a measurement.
{"property": "local vibrational modes of a defect", "host": "Hf₀.₅Zr₀.₅O₂ in hafnia's polar orthorhombic form, with Hf and Zr in alternate (001) planes", "formula": "HfZrO4", "defect": "N on a site of O paired with Ti on a site of Hf", "symbol": "N_O–Ti_Hf", "charge": "+3", "space_group_of_the_host": "Pc", "series": ["Local modes of N on a site of O paired with another defect, in Hf₀.₅Zr₀.₅O₂ in hafnia's polar orthorhombic form, with Hf and Zr in alternate (001) planes", "Local modes of N_O–Ti_Hf in Hf₀.₅Zr₀.₅O₂ in hafnia's polar orthorhombic form, with Hf and Zr in alternate (001) planes, by charge", "Local modes of N_O–Ti_Hf(+3) across hosts"], "method": "Every value is calculated by DFT, and not measured, in the plane-wave PAW program VASP 6.6.1, and is in the meta-GGA r²SCAN unless it's under another method's name. The cell has 96 sites, on the lattice of r²SCAN in our DFT code, with one mean-value k-point, a cutoff of 500 eV and the PAW files Hf_sv_GW, N_GW_new, O_GW_new, Ti_sv_GW and Zr_sv_GW. Its charge has a uniform background, and its forces no correction for that. Each run began with a rough one in PBEsol, from neutral atoms, whose mismatch in charge can set off a BRMIX warning there. The form and spin that it starts from were the lowest at this charge in HSE06, in a search of many sites, shapes and spins in our DFT code, on an earlier build, in which this charge is stable for some Fermi levels. That leaves out states whose carrier spreads into the host's bands. Such a search misses a lower form in about 4% of cases. r²SCAN relaxed that start, and moved the light atom (N#1) by ±0.02 Å along three axes. The other force constants began as the perfect supercell's in r²SCAN, with guessed springs for new bonds. Those that a local mode needs were then calculated, by further moves along it, until at least 95% of it lay along calculated moves. That analysis is by our own code. To compare methods, the screened hybrid HSE06 and the GGAs PBEsol and RPBE were each set to relax the defect in that cell, and to move it there along the highest of those modes, up to three (only the highest of a degenerate set), allowing for a small change in their shape. All keep that one lattice. Each method's own would change its values. There is no dispersion term, spin–orbit coupling, temperature or zero-point expansion of the lattice.", "lab_check": "For modes of heavier atoms, r²SCAN passed a check against 45 measured lines in semiconductors, with none in an oxide. It found no mode for one. Its harmonic values of the rest were 2.0% off on average and 9% at worst, and its changes between defects in one host were 8% off, with the right sign in 269 of the 270 that were over 3%. HSE06 was about 2% off, and PBEsol and RPBE 3 to 4% too low. Over both H and heavier atoms, 45 isotope shifts were 4.6% off. Most of the measured lines were read in abstracts, reviews and tables, and no mode in a gap of the host's bands was among them.", "known_error": "In 95 defects in oxides, nitrides and other crystals with wide gaps, a cell of about twice this size changed local modes by 0.5% on average and 2.6% at most, but for one that relaxed otherwise. A 2×2×2 k-mesh changed those of about 120 defects by 0.2% on average and 3% at most. Harder PAW files at 950 eV changed 115 defects' modes by 0.5% on average and 7% at most. Moving every atom changed three defects' by at most 0.2%. A mode near a band's edge can count as local in one cell and not in another, and one can be missed if it's weakly localised, above all in a gap, or if it lies mostly on a displaced neighbour. Under 1,000 cm⁻¹ HSE06's values, which come from its forces, are now and then rough. ", "definitions": "A local mode here lies outside the perfect crystal's phonon bands (over 1% above their top, or in a gap and 2.5% clear of them), and has at least 30% of its kinetic energy on the light atoms and their neighbours. The defect's other atoms may have modes of their own, which are given apart, and only where they were calculated and lie over 2% above the bands. The point group is that of the atoms within about 3 Å of the defect, to 0.05 Å. Modes that it makes degenerate are given as one, at their mean, since the cell's shape and its k-points can split them, and can lower the point group too. Wavenumbers are harmonic unless they're called anharmonic, and are for each element's commonest isotope. Whether a mode shows in infrared absorption or Raman scattering isn't calculated. A light atom's force constants and own wavenumbers are with every other atom held, along its three principal axes, and aren't lines of a spectrum. Its quartiles are those of the wavenumbers among which its kinetic energy along that axis is shared once all atoms move. Inside the host's bands these are rough, since they rest mostly on the perfect crystal's force constants, and are no sharp lines. A small v is a vacancy.", "structure_in_r²SCAN": {"shape": "One N lies between the sites, with 2 O at 1.44 to 1.45 Å, 1 Ti at 1.98 Å and 1 Hf at 2.36 Å. One Ti lies 0.42 Å from a 7-fold site of Hf, with 6 O at 1.91 to 2.22 Å and 1 N at 1.98 Å. A 3-fold site of O is empty, 1.21 Å from the N and 2.42 Å from the Ti. Those two atoms are 1.98 Å apart.", "point_group": "C1", "atoms_Å": {"N#1": "0.000 0.000 0.000", "O#2": "-0.383 0.199 1.376", "O#3": "-1.264 -0.196 -0.676", "Ti#4": "-1.005 1.698 -0.138", "Hf#5": "1.772 -1.561 -0.063"}, "largest_force_left_eV/Å": 0.009}, "electrons_in_r²SCAN": {"net_spin_μB": 0, "least_gap_within_one_spin_at_the_k_point_eV": 3.46, "energies_of_other_net_spins_above_it_unrelaxed_eV": {"2 μB": 3.37}}, "top_of_the_host's_phonon_bands_in_r²SCAN": "784 cm⁻¹, from the force constants of a perfect cell of 144 sites. Those lack the long-range field of the longest longitudinal optical waves, which may lie higher, or in a gap. Without that field a gap among the optical bands can also close, and a mode in it then isn't listed.", "local_modes": [{"r²SCAN_wavenumber_cm⁻¹": 943, "degeneracy": 1, "lies": "20% above the host's phonon bands", "shares_of_its_kinetic_energy": {"N#1": 0.6, "O#2": 0.22, "O#3": 0.16}, "moves_for_a_longest_of_1": {"N#1": "0.91 -0.16 -0.38", "O#2": "-0.29 -0.06 0.48", "O#3": "-0.46 -0.11 -0.11", "Ti#4": "-0.01 0.05 -0.02"}, "changes_of_bonds_with_those_moves": {"N#1–O#2": 1.15, "N#1–O#3": 1.06, "N#1–Ti#4": 0.62, "N#1–Hf#5": -0.8}, "isotopes_in_r²SCAN": [{"change": "¹⁵N in place of ¹⁴N at N#1", "wavenumber_cm⁻¹": 924, "shift_cm⁻¹": -18.8}], "by_method_cm⁻¹": {"r²SCAN": 943, "HSE06": 1002, "PBEsol": 946, "RPBE": 922}, "methods'_range_as_%_of_their_mean": 8.4}], "light_atoms_in_r²SCAN": [{"atom": "N#1", "neighbours_Å": {"O#2": 1.442, "O#3": 1.447, "Ti#4": 1.978, "Hf#5": 2.362}, "principal_axes": [{"axis": "-0.90 0.33 0.30", "force_constant_eV/Å²": 31.3, "own_wavenumber_cm⁻¹": 779, "quartiles_cm⁻¹": [560, 940, 940]}, {"axis": "0.12 -0.46 0.88", "force_constant_eV/Å²": 18.1, "own_wavenumber_cm⁻¹": 593, "quartiles_cm⁻¹": [310, 660, 760]}, {"axis": "0.42 0.83 0.37", "force_constant_eV/Å²": 16.9, "own_wavenumber_cm⁻¹": 573, "quartiles_cm⁻¹": [280, 650, 690]}]}], "bonds_by_method_Å": {"mean from N#1 to O#2 and O#3": {"r²SCAN": 1.445, "HSE06": 1.421, "PBEsol": 1.436, "RPBE": 1.453}}, "host_crystal": {"primitive_cell_Å": ["0.0000 5.0511 0.0000", "-0.0077 0.0000 5.0781", "5.2654 0.0000 -0.0080"], "supercell_matrices": {"96 sites": [[0, 0, 2], [1, 2, 0], [-2, 0, 1]]}}, "run_times": ["r²SCAN relaxation, force constants and local modes, in VASP, in the small cell (96 atoms): 5,586 s on 16 vCPUs (AMD EPYC).", "HSE06 relaxation and displacements, in VASP, in the small cell (96 atoms): 7,587 s on 32 vCPUs (Intel Xeon).", "PBEsol relaxation and displacements, in VASP, in the small cell (96 atoms): 928 s on 16 vCPUs (AMD EPYC).", "RPBE relaxation and displacements, in VASP, in the small cell (96 atoms): 1,325 s on 16 vCPUs (Intel Xeon).", "r²SCAN single point at another spin, in VASP, in the small cell (96 atoms): 354 s on 16 vCPUs (AMD EPYC)."]}